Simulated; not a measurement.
{"formula": "Ra3In2Bi4", "space_group": "C2/m", "property": "orbital make-up of the electronic states", "method": {"name": "r²SCAN+rVV10, with Löwdin's projections of the states", "program": "our DFT code", "known_error": "In our tests on 61 crystals, our DFT code and VASP agreed within 0.05 eV on a centre and 1 point on a share nine times in ten, but another choice of orbitals often changes a share by 10 to 60% of itself, and typically moves a centre by 0.1 eV, or by 0.3 for an early metal's d and 0.7 for a metal's p."}, "notes": ["Our DFT code projects the states on free atoms' orbitals, made orthogonal by Löwdin's method, and our own script averages over energy, so counts and shares are approximate.", "A shell's centre is the mean energy of the middle 80% of its filled states, over all its element's atoms, and its marks are the means around their 10% and 90% points. Its count includes its share of the bonds, so a formally empty shell has one too.", "Energies are from the Fermi level, and states are counted down to −17 eV. A shell may have gaps between its marks, so its centre is a mean and needn't be a level. Weight in a distant band can pull a mark far out, and the centre too.", "Densities of states are of both spins, and are converged to about 5%, except beside narrow peaks and in dips. Those at the Fermi level are averaged over about 0.1 eV, so beside a steep edge they take in its tail.", "The rest of the states lies in shells that aren't named, such as most elements' outer s, or in no orbital, as between the atoms. Most metals' empty p shells aren't projected on, so their neighbours' counts and shares take in part of that weight.", "The empty d shell of Ra is projected on for the shares, and not for the counts.", "The d shell of Ra is wide enough to take in part of the neighbours' states, so its weight at the Fermi level can be too high.", "These states are calculated without spin–orbit coupling, which would split Bi 6p and In 5p.", "The remaining notes are on the crystal's structure and ground state.", "Nearly all the compounds of Ra from which the hull is built are copies of like elements' compounds, so a missing competing phase is likelier than usual."], "structure": {"cell": {"a": 18.278, "b": 4.97, "c": 8.52, "beta": 109.07}, "sites": [["Ra", "2a", 0, 0, 0], ["Ra", "4i", 0.1339, 0, 0.5642], ["In", "4i", 0.333, 0, 0.018], ["Bi", "4i", 0.2139, 0, 0.2018], ["Bi", "4i", 0.4818, 0, 0.2976]], "relaxed_in": "r²SCAN+rVV10", "starting_structure": "a guess, made by putting other elements into another crystal's structure, with its cell estimated from like compounds, by learned potentials and a fit to DFT's volumes"}, "values": {"filled_shells": {"In 5s": {"electrons_per_atom": 1.3, "centre_eV": -5.35, "lower_mark_eV": -8.6, "upper_mark_eV": -2.4}, "In 5p": {"electrons_per_atom": 1.9, "centre_eV": null, "lower_mark_eV": null, "upper_mark_eV": -1.1}, "Bi 6s": {"electrons_per_atom": 1.8, "centre_eV": -10.49, "lower_mark_eV": -11.9, "upper_mark_eV": -7.8}, "Bi 6p": {"electrons_per_atom": 4.1, "centre_eV": -1.91, "lower_mark_eV": -4.7, "upper_mark_eV": -0.6}}, "states_at_the_fermi_level_per_eV_per_atom": 0.14, "mean_states_per_eV_per_atom_in_ranges_from_the_fermi_level": {"−1.5 to 0 eV": 0.61, "−0.3 to 0 eV": 0.37, "0 to 0.3 eV": 0.12, "0 to 1.5 eV": 0.38}, "shares_at_the_fermi_level_percent": {"Bi 6p": 46, "In 5s": 16, "Ra 6d": 13, "In 5p": 13, "Bi 6s": 4, "the rest": 7}, "states_at_the_fermi_level_per_eV_per_atom_of_its_element": {"Ra 6d": 0.056, "In 5s": 0.1, "In 5p": 0.081, "Bi 6s": 0.013, "Bi 6p": 0.14}}, "ground_state": {"method": "r²SCAN+rVV10", "program": "our DFT code", "energy_above_hull_meV_per_atom": 0, "magnetic_order": "none"}, "notes_on_the_results": {"notes": ["Part of In 5p lies far down, among the s bands, which pull its lower mark down to −11.1 eV, and can pull its centre too, which comes out at −3.63 eV, so neither is given as a value.", "Within 1.5 eV of the Fermi level the density of states, per eV and atom and averaged over about 0.1 eV, is highest (0.98) at the lower end of that range. Within 1.5 eV of the Fermi level it is lowest (0.11) at +0.40 eV."]}, "run_times": {"this_property": ["Our DFT code, r²SCAN+rVV10 single point with density of states, 2 runs (9 atoms, 320 k-points, 1,568-point k-mesh for the density of states): 68 to 69 s each on 16 vCPUs (AMD EPYC).", "Of these, the runs added for the analysis of the shells (methods run: r²SCAN+rVV10) used 18 vCPU-minutes.", "Of these, the runs added for the analysis of the Fermi level (methods run: r²SCAN+rVV10) used 18 vCPU-minutes.", "A calculation may also rest on runs that weren't added for it."]}}